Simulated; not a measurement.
{"material": "Fd-3m NdMg₂(100) on P2₁2₁2₁ As₂O₅(100)", "family": "metals on semiconductors and insulators", "design": {"substrate": "As2O5", "film": "NdMg2", "fit": 1}, "method": "Our DFT code. r²SCAN+rVV10 with PAW at 480 eV and a dipole correction, on two stoichiometric slabs that meet at one interface, in vacuum. A metal's slab is about 12 Å thick, and another's about 18 to 22 Å, or less in the densest crystals. The learned potential PET-MAD, with D3, thins the strained film, relaxes each slab's far face, and searches the placings of a few stored endings. It moves a magnetic metal, and some other magnets, only as a whole, and those thin as a usual metal does. For up to three pairs of endings, DFT then relaxes up to 6 Å on each side of the interface, with the rest of the film rigid, and the same atoms of each slab alone. The values are those of the pair with the highest work of separation less the cost of its two cuts, which is the potential's less what the bare slabs gain in DFT. Band edges are the unstrained bulk crystals' in HSE06, plus spin–orbit shifts from r²SCAN in VASP where an element is as heavy as Cu (in a magnet, only with Se, Br, Te or I). They are lined up by the atoms' potentials in each slab's middle, and followed to the interface along any field there. Where a metal's carriers enter r²SCAN's own bands, they are read just behind the relaxed atoms. The crystals were relaxed once beforehand in VASP's r²SCAN+rVV10, and PET-MAD ranked their faces.", "check_against_measurements": {"summary": "The barriers were compared with published measurements on 249 pairs, whatever face was measured and with a pair's two barriers related by its measured gap, and were 0.45 eV off for electrons and 0.53 for holes (root mean square), with the largest misses on wide gaps. Their differences between two substrates under one metal beat predicting none, though for electrons only narrowly without the gaps of over 5 eV, but those between two metals on one substrate didn't: they were 0.44 eV off against 0.38, though 70% of those measured at 0.2 eV or more had the right sign. The works were compared with those of 62 pairs, mostly from liquid drops on ceramics or glass and then raised by 28% (the median by which the solid metals' calculated surface energies exceed their liquids' measured surface tensions), and were 0.76 J/m² too high on average, most of all on nitrides, SiC and diamond, and their differences were worse than predicting none (1.04 against 0.54 J/m²). The dipole is unchecked. Where two metals' barriers were calculated to differ by 0.65 eV or more, the measured difference was typically a third of that, so a ranking of metals is the calculation's, and may not hold in real contacts. The 25 electron barriers that were calculated at 0.6 eV or less, with 1.5 eV or more for holes, were 0.5 eV too low on average. About a fifth of the library was added after this comparison: most of its magnets, ordered alloys and semimetals, every crystal of over 24 atoms, and those with Pr, Nd or a noble gas. Eleven electron barriers with those metals, seven of them Cr's, were then 0.77 eV off, or 0.43 without Cr on BN, which was 2.2 eV too low. Three more were stopped unfinished.", "properties": {"electron barrier": {"bar": "missed, with an error in a change of substrate of 0.63 eV, against a bar of 0.40 and 1.31 for predicting no change", "least_change_taken_as_resolved": "0.65 eV"}, "hole barrier": {"bar": "missed, with an error in a change of substrate of 0.80 eV, against a bar of 0.40 and 1.71 for predicting no change", "least_change_taken_as_resolved": "0.8 eV"}}, "failed": {"a barrier's change between two metals on one substrate": "an error of 0.44 eV, against a bar of 0.40 and 0.38 for predicting no change", "work of separation": "an error in a change of 1.04 J/m², against a bar of 0.45 and 0.54 for predicting no change"}}, "known_limit": "Against measurements of liquid metals on crystals with a gap, this method's works of separation did worse than predicting no change. They are those of ideal, clean faces, and can be many times the measured ones, above all on diamond, SiC and nitrides.", "no_result": "In the learned potential PET-MAD the two crystals' atoms mix at once, so the search found no abrupt interface.", "run_times": ["HSE06 band edges of a bulk crystal in our DFT code (28 atoms): 14 s on 60 vCPUs (AMD EPYC).", "r²SCAN+rVV10 potentials and edges of a bulk crystal in our DFT code (28 atoms): 23 s on 16 vCPUs (Intel Xeon)."]}